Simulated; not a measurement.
{"material": "amorphous Ge₃₇S₆₃", "family": "chalcogenide glasses", "design": {"Ge": 37, "As": 0, "Sb": 0, "Si": 0, "Ga": 0, "chalcogens": {"S": 100}}, "nominal_atomic_percent": {"Ge": 37, "S": 63.0}, "method": "One small cell of this glass, which a learned potential quenched from the melt. r²SCAN-D3 in the DFT code relaxed the atoms without spin, in a cell whose volume the potential had set, and HSE06 was run on the result. A gap lies between a cell's highest filled and lowest empty levels at Γ. The gap without tail states leaves about four orbitals per hundred atoms out of each band. The formation energy is from the elements' crystals, with no correction. The quench is many orders of magnitude faster than any real melt's, and the glass has no hydrogen or pores, so a deposited film may be denser or lighter. This composition may crystallise or unmix when it is really melted. In tests r²SCAN-D3 lowered the potential's resting cells by 20 to 75 meV/atom, so the potential's structures are approximate.", "check_against_measurements": "None of these values has been checked against measurements.", "atoms_in_the_cell": {"Ge": 30, "S": 51}, "shows_crystalline_order": false, "formation_energy_ev_per_atom": -0.284, "r2scan_gap_ev": 1.071, "r2scan_gap_without_tail_states_ev": 2.287, "hse06_gap_ev": 1.6, "hse06_gap_without_tail_states_ev": 2.926, "relaxation": {"converged": true, "steps": 14, "energy_change_ev": -1.478, "largest_force_left_ev_per_angstrom": 0.045}, "structure_from_the_learned_potential": {"cubic_cell_side_angstrom": 13.08, "positions_angstrom": {"Ge": [[1.847, 10.964, 4.895], [8.444, 4.005, 6.803], [7.551, 7.061, 12.713], [8.691, 11.843, 9.632], [9.905, 11.073, 12.762], [12.405, 7.753, 7.291], [0.151, 5.117, 1.74], [11.207, 2.191, 1.514], [10.023, 6.693, 2.384], [5.169, 5.774, 6.246], [2.714, 11.981, 1.099], [8.777, 12.721, 3.889], [2.292, 6.075, 8.262], [5.394, 11.467, 4.993], [0.61, 9.267, 1.206], [4.764, 1.254, 12.296], [11.07, 2.939, 7.744], [3.79, 2.862, 7.443], [0.511, 1.354, 8.202], [8.386, 0.803, 12.791], [11.635, 9.412, 4.072], [4.739, 4.822, 0.491], [6.632, 6.179, 2.925], [7.924, 10.615, 6.506], [2.258, 12.312, 10.716], [3.107, 6.31, 1.864], [10.863, 9.47, 9.8], [12.451, 13.04, 3.202], [1.175, 9.092, 9.832], [6.619, 1.338, 5.976]], "S": [[7.907, 11.931, 0.618], [0.593, 5.95, 6.783], [1.106, 6.844, 0.6], [3.527, 3.01, 12.874], [5.734, 11.067, 7.129], [8.997, 2.659, 8.54], [11.225, 11.635, 4.555], [7.073, 5.656, 7.438], [6.129, 4.15, 2.16], [9.989, 0.04, 11.325], [2.855, 9.786, 0.893], [1.612, 6.937, 10.211], [12.411, 3.623, 0.27], [0.752, 9.016, 3.741], [3.995, 7.25, 7.466], [10.824, 8.2, 5.749], [2.339, 1.242, 6.921], [7.545, 3.094, 4.973], [9.386, 5.825, 0.454], [4.009, 4.006, 5.548], [0.42, 12.616, 9.481], [8.887, 9.719, 10.906], [12.772, 3.208, 9.18], [1.979, 4.526, 2.845], [0.675, 9.493, 7.675], [8.996, 2.369, 1.222], [3.019, 10.236, 10.381], [1.669, 12.7, 3.099], [11.035, 7.378, 9.03], [5.197, 7.017, 4.391], [11.865, 1.1, 6.791], [3.871, 10.147, 4.131], [8.464, 13.077, 6.256], [10.441, 8.905, 2.214], [10.568, 4.598, 6.335], [8.567, 6.237, 4.01], [1.354, 12.838, 12.676], [11.769, 5.65, 3.317], [7.389, 10.72, 4.09], [4.785, 12.814, 0.886], [6.817, 1.819, 11.584], [6.47, 7.854, 1.49], [10.609, 11.17, 8.42], [3.096, 4.139, 9.12], [11.911, 2.101, 3.64], [5.781, 1.92, 7.958], [5.067, 0.551, 4.568], [11.654, 0.012, 1.124], [6.079, 5.432, 11.896], [12.59, 9.74, 11.213], [3.978, 0.559, 10.299]]}}, "structure_relaxed_by_dft": {"cubic_cell_side_angstrom": 13.08, "positions_angstrom": {"Ge": [[1.972, 10.85, 4.647], [8.476, 4.132, 6.946], [7.208, 7.107, 12.474], [8.689, 11.551, 9.756], [10.088, 11.085, 12.956], [12.552, 7.73, 7.298], [0.115, 5.079, 1.732], [11.25, 2.139, 1.496], [9.921, 6.675, 2.256], [5.301, 6.025, 6.326], [2.525, 11.807, 0.813], [8.351, 12.563, 4.037], [2.422, 6.135, 8.29], [5.411, 11.294, 4.868], [0.388, 9.032, 1.048], [4.631, 1.186, 12.497], [11.052, 3.015, 7.859], [3.76, 3.03, 7.304], [0.526, 1.518, 8.055], [8.349, 0.653, 13.009], [11.767, 9.337, 4.043], [4.536, 4.824, 0.522], [6.533, 6.33, 2.917], [7.465, 10.742, 7.053], [2.371, 12.392, 10.509], [3.017, 6.334, 1.961], [11.0, 9.416, 9.828], [12.452, 12.943, 3.045], [1.334, 9.124, 9.771], [6.729, 1.365, 6.057]], "S": [[8.031, 11.775, 0.898], [0.777, 5.998, 6.734], [1.026, 6.745, 0.477], [3.383, 2.848, 0.091], [5.156, 11.209, 7.018], [8.997, 2.849, 8.718], [11.521, 11.565, 4.55], [7.086, 5.705, 7.663], [5.875, 4.306, 2.351], [9.852, 0.0, 11.441], [2.608, 9.627, 0.642], [1.692, 6.974, 10.215], [12.398, 3.572, 0.246], [0.844, 8.922, 3.615], [4.142, 7.386, 7.678], [10.972, 8.25, 5.798], [2.147, 1.697, 6.528], [7.744, 3.082, 5.106], [9.413, 6.167, 0.246], [4.136, 4.293, 5.549], [0.64, 12.674, 9.142], [9.13, 9.55, 11.054], [12.829, 3.289, 9.189], [1.849, 4.469, 2.876], [0.748, 9.513, 7.648], [9.067, 2.38, 1.198], [3.154, 10.324, 10.167], [1.626, 12.58, 2.899], [11.157, 7.34, 9.007], [5.35, 7.329, 4.575], [11.751, 1.129, 6.887], [3.987, 10.316, 3.562], [8.369, 13.007, 6.575], [10.34, 8.964, 2.389], [10.587, 4.695, 6.461], [8.521, 6.233, 3.925], [1.275, 12.827, 12.398], [11.704, 5.699, 3.226], [7.446, 10.382, 4.485], [4.634, 12.485, 0.814], [6.72, 1.88, 12.126], [6.302, 7.896, 1.415], [10.633, 11.133, 8.509], [3.147, 4.155, 9.107], [11.937, 1.951, 3.636], [5.586, 1.825, 7.882], [5.845, 0.407, 4.185], [11.71, 13.055, 0.968], [5.875, 5.282, 11.904], [12.794, 9.759, 11.17], [4.186, 0.529, 10.365]]}}, "run_times": ["a learned potential's quench at 0.5 K/ps in LAMMPS, 4 melts to a run, 4 runs (400 atoms): 6,457 to 7,857 s each on 4 vCPUs (AMD EPYC, Intel Xeon).", "a learned potential's quench of 6 small cells in LAMMPS (81 atoms): 324 s on 4 vCPUs (AMD EPYC).", "r²SCAN-D3 relaxation, 6 runs (81 atoms): 57 to 189 s each on 16 vCPUs (AMD EPYC).", "r²SCAN-D3 single point, 6 runs (81 atoms): 6 to 14 s each on 16 vCPUs (AMD EPYC, Intel Xeon).", "HSE06 single point, 6 runs (81 atoms): 22 to 55 s each on 16 vCPUs (AMD EPYC, Intel Xeon)."]}